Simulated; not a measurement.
{"material": "R3c BiFeO₃(11-20) on F-43m GaP(110)", "family": "junctions of semiconductors and insulators", "design": {"substrate": "GaP", "film": "BiFeO3", "fit": 1}, "method": "One abrupt interface between two stoichiometric slabs in vacuum, at 0 K, with the film strained to the substrate. Indices are on the axes of each space group's standard setting. Each crystal was relaxed beforehand in r²SCAN+rVV10 in VASP. The learned potential PET-MAD ranked its faces and endings, and with D3 chose the arrangement, and but for magnetic metals and some other magnets set the film's thinning and inner displacements and each slab's far face, which DFT holds as they are. r²SCAN+rVV10 in our DFT code (PAW, 480 eV, dipole correction) relaxed up to 6 Å on each side of the interface, and the same atoms of each slab alone, for up to three pairs of endings. The values are those of the pair with the highest work of separation less the cost of its two cuts, which is the potential's less what the bare slabs gain in DFT. Band edges are those of the unstrained bulk crystals in HSE06, plus any spin–orbit shift from r²SCAN in VASP, lined up by the atoms' potentials in each slab's middle, and followed to the interface along any field there.", "check_against_measurements": {"summary": "The valence offsets were compared with published measurements on 103 pairs, whatever face was measured, and the conduction offsets on 40, many of them derived from measured gaps. They were 0.91 and 0.93 eV off (root mean square). Half of the valence offsets were within 0.38 eV, but 19 missed by over 1 eV, and the worst by 3.9 eV. Sorted afterwards, those with a face that is said to be made neutral by a partly filled plane, or with a warning of a field, did no better than predicting no change, and those with a gap of over 6 eV were about 1.2 eV off. The work and the dipole are unchecked. About a fifth of the library was added after this comparison: most of its magnets, ordered alloys and semimetals, every crystal of over 24 atoms, and those with Pr, Nd or a noble gas.", "properties": {"valence offset": {"bar": "missed, with a mean error in a change of 0.92 eV, against a bar of 0.35 and 1.76 for predicting no change", "least_change_taken_as_resolved": "0.95 eV"}, "conduction offset": {"bar": "missed, with a mean error in a change of 0.70 eV, against a bar of 0.35 and 1.42 for predicting no change", "least_change_taken_as_resolved": "0.95 eV"}}}, "known_limit": "Our DFT code often warns that a k-mesh, which is shifted off Γ, lacks the crystal's symmetry. For 107 bulk crystals with that warning, the HSE06 gaps were within 0.1 eV of VASP's. Its effect on the slabs is untested.", "warnings": ["HSE06 can miss a magnet's gap by over 1 eV. It makes those of iron(III)'s and chromium(III)'s oxides too wide, and those of manganese(II)'s compounds too narrow.", "Nothing tests how far the two crystals would react in time, or whether this interface could be grown. Other faces, endings or oxygen contents can give very different values."], "caution": "Some of these results are doubtful; see the notes after them.", "substrate": {"formula": "GaP", "space_group": "F-43m", "lattice_lengths_A": [5.434, 5.434, 5.434], "face": "(110)", "cells_in_the_ending": 1, "outer_planes_before_relaxing": "GaP, GaP at 1.9 Å", "on_the_relaxed_bare_face": "each element's outermost atom lies at a depth of 0.0 Å for P and 0.6 Å for Ga", "hse06_gap_eV": 2.21, "r2scan_rvv10_gap_without_spin_orbit_coupling_eV": 1.79, "spin_orbit_coupling_included": true, "bare_ionisation_energy_eV": 5.75, "bare_electron_affinity_eV": 3.54}, "film": {"formula": "BiFeO3", "space_group": "R3c", "lattice_lengths_A": [5.558, 5.558, 13.717], "face": "(11-20)", "cells_in_the_ending": 1, "outer_planes_before_relaxing": "O, O at 0.4 Å, O at 1.3 Å, Bi₂Fe₂ at 1.7 Å (the cut goes through a plane of O₂, and leaves it partly filled, with O)", "on_the_relaxed_bare_face": "each element's outermost atom lies at a depth of 0.0 Å for O, 0.9 Å for Bi and 1.1 Å for Fe", "space_group_note": "The group is that without the spins. The cell was relaxed in a magnetic order of lower symmetry.", "note": "The lattice lengths are the unstrained crystal's, and the bare levels the strained film's.", "hse06_gap_eV": 3.38, "r2scan_rvv10_gap_without_spin_orbit_coupling_eV": 1.89, "spin_orbit_coupling_included": false, "bare_ionisation_energy_eV": 7.16, "bare_electron_affinity_eV": 3.78}, "fit": "1 cell of BiFeO₃(11-20) on 2 of GaP(110), with [1-10-1] along [001], in 41.8 Å² and 110 atoms; the film is strained by −2.2% and −3.0% in the plane and +1.8% along its normal", "values": {"valence_offset_eV": -1.78, "conduction_offset_eV": -0.61, "work_of_separation_J_per_m2": 1.45, "shortest_distance_across_A": 1.88, "interface_dipole_eV": -0.37, "alignment": "staggered (type II), with the lower conduction edge in BiFeO₃ and the higher valence edge in GaP"}, "standard_errors": {}, "definitions": {"valence_offset_eV": "The film's valence edge less the substrate's.", "conduction_offset_eV": "The film's conduction edge less the substrate's.", "work_of_separation_J_per_m2": "The energy to part the interface into two relaxed slabs, with the film still strained.", "shortest_distance_across_A": "The shortest distance between an atom of the substrate and one of the film.", "interface_dipole_eV": "How far joining raises the film's levels against the substrate's, from where a common vacuum level puts them."}, "search": ["the learned potential PET-MAD, with D3's dispersion, relaxed 48 placings of 3 pairs of endings, and has a work of separation of 1.51 J/m² for this one", "GaP ends, before relaxing and in one cell of its face, in GaP, GaP at 1.9 Å", "BiFeO₃ ends, before relaxing and in one cell of its face, in O, O at 0.4 Å, O at 1.3 Å, Bi₂Fe₂ at 1.7 Å (the cut goes through a plane of O₂, and leaves it partly filled, with O)", "the potential has no spin, and was given Ga in place of Fe"], "other_endings": ["in the same DFT with BiFeO₃ ending in O, O at 0.4 Å, O at 1.1 Å, Bi₂Fe₂ at 1.5 Å (the cut goes through a plane of O₃, and leaves it partly filled, with O), which ranks 0.15 J/m² behind: valence offset −1.57 eV, conduction offset −0.41 eV, dipole −0.30 eV and work of separation 1.41 J/m², with a bare ionisation energy of 7.02 eV for BiFeO₃ and O–Ga nearest across (its joined cell's furthest atom, of Bi, moved 0.79 Å)", "in the same DFT with BiFeO₃ ending in O₂, O at 0.9 Å, Bi₂Fe₂ at 1.3 Å, O at 1.7 Å (the cut goes through a plane of O₃, and leaves it partly filled, with O₂), which ranks 0.32 J/m² behind: valence offset −1.71 eV, conduction offset −0.54 eV, dipole −0.58 eV and work of separation 1.19 J/m², with a bare ionisation energy of 6.87 eV for BiFeO₃ and O–P nearest across (its joined cell's furthest atom, of Bi, moved 1.28 Å; less sure, for a rearranged joined cell and the start of a reaction or of mixing)"], "bonding": "shortest distance across 1.88 Å (O–Ga, the film's atom first); contacts within 1.17 times their covalent radii and 0.7 Å of both atoms' shortest: O–Ga 4.8 per nm² at 1.88–1.89 Å, Bi–P 4.8 per nm² at 2.75–2.85 Å", "magnetism": ["bulk BiFeO₃ is antiferromagnetic, with 4.0 µB on Fe, which came lowest from 6 collinear starts in VASP's r²SCAN before it was relaxed, by 89 meV for each magnetic atom; longer and non-collinear orders weren't tried, and the real crystal's may differ", "in our DFT code's spheres, which differ from VASP's, its magnetic atoms nearest the interface have 3.6 µB on Fe, against 3.6 µB on Fe at the bare face; inside the slab they have 3.6 to 3.7 µB on Fe", "BiFeO₃'s cells are counted as magnetic ones, and its slab's moments needn't cancel", "BiFeO₃'s edges leave out spin–orbit coupling", "with spins started as in the bulk, the joined cell has 0.0 µB, and its parts 0.0"], "moments_of_the_structures_atoms_bohr_magnetons": [0.0, 0.0, 0.0, 0.0, 0.0, 0.0, 0.0, 0.0, 0.0, 0.0, 0.0, 0.0, 0.0, 0.0, 0.0, 0.0, -0.0, 0.0, 0.0, 0.0, 0.0, -0.0, -0.0, 0.0, 0.0, -0.0, -0.0, 0.0, 0.0, -0.0, -0.0, 0.0, 0.0, -0.0, -0.0, 0.0, 0.0, -0.0, -0.0, 0.0, 0.12, -0.19, -0.02, 0.0, -0.0, 3.61, -3.5, 0.09, 0.02, 0.09, -0.05, -0.07, -0.04, -0.0, 0.0, 3.69, -3.72, 0.04, 0.06, 0.06, -0.08, -0.05, -0.05, -0.0, 0.0, 3.7, -3.7, 0.05, 0.05, 0.07, -0.06, -0.05, -0.05, -0.0, 0.0, 3.7, -3.7, 0.05, 0.05, 0.07, -0.06, -0.04, -0.04, -0.0, 0.0, 3.7, -3.65, 0.05, 0.03, 0.07, -0.07, -0.09, -0.02, -0.0, 0.0, 3.66, -3.7, 0.02, 0.1, 0.03, -0.11, -0.04, 0.01, 0.0, 0.0, 3.6, -3.55, 0.02, 0.14, -0.14], "structure": {"cell_A": [[0.0, 5.434, 0.0], [-7.685, 0.0, 0.0], [0.0, 0.0, 51.2]], "symbols": "Ga P Ga P Ga P Ga P Ga P Ga P Ga P Ga P Ga P Ga P Ga P Ga P Ga P Ga P Ga P Ga P Ga P Ga P Ga P Ga P O O O Bi Bi Fe Fe O O O O O O Bi Bi Fe Fe O O O O O O Bi Bi Fe Fe O O O O O O Bi Bi Fe Fe O O O O O O Bi Bi Fe Fe O O O O O O Bi Bi Fe Fe O O O O O O Bi Bi Fe Fe O O O", "substrate_atoms": 40, "positions_from_the_learned_potential_A": [[-1.93, 2.34, 7.11], [-3.85, 1.2, 6.51], [-3.84, 0.0, 8.56], [-1.92, 4.08, 8.65], [-1.92, 2.7, 10.58], [-3.84, 1.34, 10.54], [-3.84, 0.0, 12.47], [-1.92, 4.08, 12.47], [-1.92, 2.72, 14.4], [-3.84, 1.36, 14.4], [-3.84, 0.0, 16.32], [-1.92, 4.08, 16.32], [-1.92, 2.72, 18.24], [-3.84, 1.36, 18.24], [-3.84, 5.43, 20.15], [-1.92, 4.07, 20.16], [-1.93, 2.73, 22.11], [-3.84, 1.37, 22.05], [-3.82, 5.43, 23.94], [-1.93, 4.01, 24.06], [-5.77, 2.34, 7.11], [-0.01, 1.2, 6.51], [-0.0, 0.0, 8.56], [-5.77, 4.08, 8.65], [-5.76, 2.7, 10.58], [-0.0, 1.34, 10.54], [0.0, 0.0, 12.47], [-5.76, 4.08, 12.47], [-5.76, 2.72, 14.4], [0.0, 1.36, 14.4], [0.0, 0.0, 16.32], [-5.76, 4.08, 16.32], [-5.76, 2.72, 18.24], [0.0, 1.36, 18.24], [-0.01, 5.43, 20.15], [-5.77, 4.07, 20.15], [-5.76, 2.71, 22.07], [-0.01, 1.37, 22.04], [-0.03, 5.41, 23.9], [-5.77, 4.04, 23.97], [-4.01, 1.61, 44.63], [-7.6, 1.11, 44.69], [-2.13, 4.88, 44.19], [-2.2, 2.7, 43.69], [-5.97, 2.17, 43.84], [-3.78, 0.04, 43.48], [-0.35, 5.29, 43.46], [-5.65, 0.09, 43.19], [-0.31, 3.67, 42.49], [-3.23, 1.22, 42.12], [-3.51, 3.84, 42.25], [-0.23, 0.9, 41.85], [-5.74, 2.3, 41.25], [-5.94, 0.1, 40.77], [-2.03, 0.1, 40.65], [-0.02, 2.63, 40.85], [-3.86, 2.6, 40.8], [-1.87, 2.36, 40.31], [-4.01, 0.9, 39.59], [-7.29, 3.9, 39.47], [-7.3, 1.17, 39.28], [-3.97, 3.6, 39.12], [-1.89, 5.04, 38.35], [-2.12, 2.8, 37.96], [-5.97, 2.8, 37.96], [-3.87, 5.29, 37.98], [-0.03, 5.29, 37.95], [-5.73, 5.05, 37.57], [-0.12, 3.6, 36.81], [-3.46, 1.17, 36.64], [-3.46, 3.89, 36.45], [-0.12, 0.89, 36.29], [-5.73, 2.33, 35.52], [-5.97, 0.08, 35.13], [-2.12, 0.08, 35.14], [-0.03, 2.57, 35.15], [-3.87, 2.57, 35.12], [-1.89, 2.33, 34.74], [-3.97, 0.89, 33.98], [-7.3, 3.89, 33.81], [-7.3, 1.17, 33.63], [-3.97, 3.6, 33.46], [-1.89, 5.04, 32.69], [-2.12, 2.8, 32.31], [-5.97, 2.8, 32.31], [-3.87, 5.29, 32.32], [-0.03, 5.29, 32.29], [-5.73, 5.05, 31.92], [-0.12, 3.6, 31.15], [-3.47, 1.21, 31.04], [-3.5, 3.92, 30.76], [-0.14, 0.99, 30.81], [-5.75, 2.32, 29.74], [-5.9, 0.08, 29.59], [-2.01, 0.1, 29.64], [-0.03, 2.54, 29.46], [-3.84, 2.57, 29.43], [-1.92, 2.33, 29.16], [-3.95, 0.76, 28.54], [-7.64, 3.45, 27.66], [-7.53, 0.91, 28.36], [-3.91, 3.36, 27.6], [-1.95, 4.93, 27.03], [-1.92, 2.68, 26.61], [-5.79, 2.66, 26.36], [-3.88, 5.26, 26.93], [-7.68, 5.27, 26.89], [-5.76, 4.89, 26.82], [-3.83, 1.05, 25.51], [-0.03, 1.03, 25.45]], "relaxed_positions_A": [[-1.93, 2.34, 7.11], [-3.85, 1.2, 6.51], [-3.84, 0.0, 8.56], [-1.92, 4.08, 8.65], [-1.92, 2.7, 10.58], [-3.84, 1.34, 10.54], [-3.84, 0.0, 12.47], [-1.92, 4.08, 12.47], [-1.92, 2.72, 14.4], [-3.84, 1.36, 14.4], [-3.84, 0.0, 16.32], [-1.92, 4.08, 16.32], [-1.92, 2.72, 18.24], [-3.84, 1.36, 18.24], [-3.84, 5.43, 20.15], [-1.92, 4.07, 20.17], [-1.93, 2.74, 22.11], [-3.84, 1.37, 22.05], [-3.83, 5.46, 23.96], [-1.93, 4.04, 24.07], [-5.77, 2.34, 7.11], [-0.01, 1.2, 6.51], [-0.0, 0.0, 8.56], [-5.77, 4.08, 8.65], [-5.76, 2.7, 10.58], [-0.0, 1.34, 10.54], [0.0, 0.0, 12.47], [-5.76, 4.08, 12.47], [-5.76, 2.72, 14.4], [0.0, 1.36, 14.4], [0.0, 0.0, 16.32], [-5.76, 4.08, 16.32], [-5.76, 2.72, 18.24], [0.0, 1.36, 18.24], [-0.01, 5.43, 20.14], [-5.77, 4.08, 20.15], [-5.77, 2.72, 22.07], [-0.01, 1.38, 22.04], [-0.03, 5.45, 23.92], [-5.77, 4.06, 23.99], [-4.02, 1.6, 44.67], [-7.6, 1.11, 44.73], [-2.13, 4.87, 44.23], [-2.2, 2.69, 43.73], [-5.97, 2.16, 43.88], [-3.79, 0.03, 43.52], [-0.36, 5.28, 43.51], [-5.65, 0.08, 43.24], [-0.31, 3.66, 42.54], [-3.23, 1.21, 42.16], [-3.52, 3.83, 42.3], [-0.23, 0.89, 41.9], [-5.75, 2.29, 41.29], [-5.94, 0.09, 40.82], [-2.04, 0.1, 40.69], [-0.03, 2.62, 40.89], [-3.86, 2.59, 40.84], [-1.87, 2.36, 40.35], [-4.02, 0.89, 39.64], [-7.3, 3.89, 39.51], [-7.31, 1.16, 39.33], [-3.97, 3.6, 39.16], [-1.9, 5.04, 38.39], [-2.13, 2.79, 38.01], [-5.97, 2.79, 38.01], [-3.88, 5.28, 38.02], [-0.03, 5.28, 37.99], [-5.74, 5.04, 37.62], [-0.13, 3.6, 36.85], [-3.47, 1.16, 36.69], [-3.47, 3.88, 36.5], [-0.13, 0.88, 36.33], [-5.74, 2.32, 35.57], [-5.97, 0.08, 35.18], [-2.13, 0.08, 35.18], [-0.03, 2.57, 35.19], [-3.88, 2.57, 35.17], [-1.9, 2.32, 34.79], [-3.97, 0.88, 34.02], [-7.31, 3.88, 33.86], [-7.31, 1.16, 33.67], [-3.97, 3.6, 33.51], [-1.9, 5.04, 32.74], [-2.13, 2.79, 32.35], [-5.97, 2.79, 32.35], [-3.88, 5.28, 32.36], [-0.03, 5.28, 32.34], [-5.74, 5.04, 31.96], [-0.13, 3.6, 31.2], [-3.44, 1.22, 31.07], [-3.47, 3.91, 30.8], [-0.18, 0.98, 30.85], [-5.75, 2.28, 29.81], [-5.89, 0.09, 29.6], [-2.0, 0.11, 29.64], [-0.04, 2.57, 29.45], [-3.84, 2.59, 29.43], [-1.92, 2.3, 29.16], [-3.96, 0.72, 28.57], [-7.63, 3.4, 27.65], [-7.53, 0.86, 28.37], [-3.92, 3.32, 27.59], [-1.95, 4.93, 27.04], [-1.92, 2.66, 26.56], [-5.79, 2.63, 26.33], [-3.89, 5.24, 26.93], [-7.68, 5.25, 26.88], [-5.77, 4.91, 26.83], [-3.84, 1.11, 25.51], [-0.03, 1.1, 25.46]], "largest_force_eV_per_A": 0.056}, "notes_on_the_results": {"warnings": ["BiFeO₃'s bare levels, and so the dipole, are those of its partly filled plane, and may be far from a real surface's. So may the line-up, where the crystals hardly bond."]}, "run_times": ["structure search with the learned potential PET-MAD and D3 (110 atoms): 350 s on 16 vCPUs (AMD EPYC).", "r²SCAN+rVV10 potentials and edges of a bulk crystal in our DFT code, 2 runs (2 to 10 atoms): 3 to 40 s each on 16 vCPUs (AMD EPYC).", "HSE06 band edges of a bulk crystal in our DFT code, 2 runs (2 to 10 atoms): 8 to 28 s each on 16 vCPUs (AMD EPYC, Intel Xeon).", "r²SCAN+rVV10 relaxation of a slab in our DFT code, 7 runs (40 to 110 atoms): 24 to 914 s each on 16 vCPUs (Intel Xeon).", "r²SCAN+rVV10 single point of a slab in our DFT code, 7 runs (40 to 110 atoms): 32 to 590 s each on 16 vCPUs (Intel Xeon)."]}